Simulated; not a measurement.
{"property": "ideal tensile strength", "host": "GaAs", "host_structure": "zinc-blende", "load": "tension along [1 1 1]", "guest": "N on 1 of 8 As sites", "cell": "Ga8As7N", "series": ["The ideal strength of zinc-blende GaAs in tension along [1 1 1], with a guest on 1 of 8 As sites", "The ideal strength of zinc-blende GaAs in tension along [1 1 1], by its share of N on As sites"], "definition": "The crystal is stretched along [1 1 1], which is z, with its atoms and the other five stresses relaxed. The x axis is along [1 -1 0]. The guests form an ordered, neutral superlattice, whether or not so much would dissolve. Its planes of guests can set the peak, so a random solution's strength may be quite different. The ideal strength is the first peak of the true stress against the engineering strain, along a path that keeps the cell's periodicity and the symmetry that the load leaves. It is an upper bound for a crystal with no defects, and real ones usually fail far below it. But where a guest's first peak comes at under 65% of the strain of the pure host's, its path is followed on, and a clearly higher peak is given in its place, unless the cell keeps a strain of over 5% along the load, or a change in energy of over 0.2 eV, once it's unloaded from there.", "method": "r²SCAN, PBEsol and RPBE each relaxed the crystal and followed its own path, in VASP 6.6.1 (a patched build), in a cell of 16 atoms with 216 k-points and Gaussian smearing of 0.1 eV. All values are from plane waves to 600 eV and the PAW datasets Ga_h, As_d and N_GW_new. Stresses were corrected for the basis's Pulay stress. An optimiser of ours relaxed whatever the load's symmetry leaves free, until what was left should change the stress by about 1% or 0.02 GPa, though a point, even the peak, can be some 6% high where the crystal is about to give way. The highest point was then nudged, within that symmetry, and relaxed again more tightly. A fall of under 2% or 0.1 GPa isn't counted as a peak. The peak is the highest calculated point, so its strain can be off by half a step, and its stress can be about 2% low. HSE06 is a single point at r²SCAN's peak, on 8 k-points. Its stress is the slope of its energy along that path, with r²SCAN's change to the finer mesh added, so it only estimates its own peak. The runs had no spin, and at the highest stress a start from parallel moments found no lower state. With no load, the cell was also relaxed from a shake, which found nothing over 0.015 eV lower. It was then relaxed with each unlike bond of the guest pulled open by 1 Å, and with two open, which found nothing over 0.01 eV lower. The pure host's path, on its own usual k-mesh, was tested near its highest stress, and further back if it was unstable there. The test took the phonons by finite displacements (Phonopy), at the 16 wavevectors of a supercell of 32 atoms with 54 k-points, and long waves in every direction from the elastic constants under that stress. It misses instabilities at other wavevectors, and any that has healed by that strain. Wavevectors are in the conventional cell's reciprocal vectors. Gaps are those on the k-mesh. There is no spin–orbit coupling, zero-point motion or temperature.", "known_errors": "Values of this sort haven't been checked against measurements. In a sample of cases, a finer k-mesh with less smearing moved most peaks by under 1%, but several metals' by up to 7%. Where a curve pauses, the mesh can also decide whether that pause counts as the first peak, and so change the value severalfold. Single points in a second code, our DFT code, on the same structures gave most peak stresses within 2%, and all over 1 GPa within 6%. Where PBEsol's peak was estimated in the same way as HSE06's, as a test, it missed that functional's own by 1% at the median, but by over 10% in a few cases. With free carriers the first slope is less certain than the peak. On the finer mesh with less smearing it rose by 6% with B in Si, though it didn't move with Si in AlN.", "doubts": ["Some of these results are doubtful; see the notes after them."], "peak_stress_GPa": {"r2SCAN": 10.7, "PBEsol": 10.4, "RPBE": 7.33, "HSE06": 10.5}, "agreement": "The methods span 3.37 GPa, or 35% of their mean size.", "strain_at_the_peak_percent": {"r2SCAN": 19.1, "PBEsol": 19.5, "RPBE": 17.8}, "how_the_path_ends": {"r2SCAN": "The stress has a first peak of 7.51 GPa at a strain of 6.2%, where the guest probably rearranges, and then climbs higher. The stress passes through a smooth peak. Unloaded from the later peak, the cell returns to its unstrained shape and energy.", "PBEsol": "The stress has a first peak of 8.42 GPa at a strain of 7.8%, where the guest probably rearranges, and then climbs higher. The stress passes through a smooth peak. Unloaded from the later peak, the cell returns to its unstrained shape and energy.", "RPBE": "The stress has a first peak of 4.81 GPa at a strain of 5.0%, where the guest probably rearranges, and then climbs higher. The stress passes through a smooth peak. Unloaded from the later peak, the cell returns to its unstrained shape and energy."}, "earlier_instability": "Whether a distortion that the path forbids sets in earlier wasn't tested. In r²SCAN, in the pure host, no tested phonon or long wave is clearly unstable at a strain of 15.0%, where the stress is 100% of its highest.", "pure_host_peak_stress_on_the_same_k_points_GPa": {"r2SCAN": 13.1, "PBEsol": 12.9, "RPBE": 9.57}, "change_from_the_pure_host_percent": {"r2SCAN": -18.8, "PBEsol": -19.4, "RPBE": -23.4}, "agreement_on_the_change": "The methods agree on the sign. They span 4.6 percentage points, or 22% of their mean size.", "unstrained_crystal": {"space_group": "F-43m (216)", "conventional_cell_to_which_the_indices_refer_as_a_mean_over_the_supercell": {"r2SCAN": {"a_ang": 5.532}, "PBEsol": {"a_ang": 5.522}, "RPBE": {"a_ang": 5.663}}, "volume_that_the_guest_adds_good_to_about_1_r2SCAN_ang3": -26.0, "structure_r2SCAN": {"cell_ang": [[-3.912, -2.258, 6.388], [3.912, -2.258, 6.388], [0.0, 4.517, 6.388]], "atoms_ang": ["Ga 0.000 0.000 0.275", "Ga 0.000 1.999 3.102", "As 0.000 2.269 5.582", "Ga 1.731 -1.000 3.102", "As 1.965 -1.134 5.582", "Ga 1.941 1.121 6.394", "As 1.965 1.134 8.790", "Ga -1.731 -1.000 3.102", "As -1.965 -1.134 5.582", "Ga -1.941 1.121 6.394", "As -1.965 1.134 8.790", "Ga 0.000 -2.242 6.394", "As 0.000 -2.269 8.790", "Ga 0.000 0.000 9.564", "As 0.000 0.000 11.977", "N 0.000 0.000 2.395"]}}, "path_r2SCAN": {"columns": ["strain_percent", "stress_GPa", "energy_meV_per_atom", "volume_change_percent", "strain_along_x_percent", "strain_along_y_percent", "the_Ga–N_bond_that_stretches_most_ang", "gap_eV"], "rows": ["0.0 | 0.01 | 0.0 | 0.0 | 0.0 | 0.0 | 2.12 | 0.0", "1.0 | 1.38 | 0.9 | 0.6 | -0.2 | -0.2 | 2.139 | 0.0", "2.5 | 3.43 | 5.6 | 1.6 | -0.5 | -0.5 | 2.168 | 0.0", "3.8 | 5.03 | 12.5 | 2.4 | -0.6 | -0.6 | 2.204 | 0.0", "4.4 | 5.78 | 16.8 | 2.8 | -0.7 | -0.7 | 2.227 | 0.0", "5.0 | 6.54 | 21.9 | 3.3 | -0.8 | -0.8 | 2.237 | 0.0", "6.2 | 7.51 | 33.2 | 4.2 | -1.0 | -1.0 | 2.405 | 0.0", "6.6 | 4.25 | 32.2 | 5.1 | -0.7 | -0.7 | 3.287 | 0.0", "9.1 | 6.11 | 49.0 | 7.2 | -0.9 | -0.9 | 3.543 | 0.0", "11.6 | 7.88 | 71.7 | 9.2 | -1.1 | -1.1 | 3.727 | 0.0", "14.1 | 9.38 | 99.5 | 11.3 | -1.2 | -1.2 | 3.865 | 0.0", "16.6 | 10.3 | 131.2 | 13.4 | -1.4 | -1.4 | 4.039 | 0.0", "19.1 | 10.7 | 165.0 | 15.7 | -1.4 | -1.4 | 4.181 | 0.0", "20.3 | 10.4 | 181.9 | 17.0 | -1.4 | -1.4 | 4.243 | 0.0", "21.6 | 9.98 | 198.2 | 18.3 | -1.4 | -1.4 | 4.297 | 0.0"]}, "path_PBEsol_strain_percent_and_stress_GPa": "0.0 0.01; 1.0 1.23; 2.5 3.08; 5.0 6.0; 6.2 7.26; 7.5 8.34; 7.8 8.42; 8.1 5.24; 10.6 6.85; 13.1 8.35; 15.6 9.5; 18.1 10.2; 19.5 10.4; 20.6 10.3; 21.2 10.1; 21.9 9.82; 23.1 9.53", "path_RPBE_strain_percent_and_stress_GPa": "0.0 0.01; 1.0 1.1; 2.5 2.67; 3.8 3.89; 4.4 4.37; 5.0 4.81; 5.3 2.18; 7.8 3.65; 10.3 5.12; 12.8 6.34; 15.3 7.15; 17.8 7.33; 19.1 7.2; 20.3 6.98", "at_the_highest_stress_r2SCAN": {"space_group": "R3m (160)", "stresses_xx_yy_zz_yz_xz_xy_GPa_tension_positive": [-0.02, -0.02, 10.7, 0.0, 0.0, 0.0], "bonds_in_the_cell_with_their_lengths_unstrained_and_here_ang": ["1 Ga–N: 2.12 to 4.18", "1 Ga–As: 2.41 to 3.00", "3 Ga–As: 2.40 to 2.75", "3 Ga–As: 2.49 to 2.80", "6 Ga–As: 2.49 to 2.57", "6 Ga–As: 2.40 to 2.46", "3 Ga–As: 2.41 to 2.42", "3 Ga–As: 2.40 to 2.40", "3 Ga–As: 2.49 to 2.36", "3 Ga–N: 2.12 to 1.94"], "structure": {"cell_ang": [[-3.856, -2.226, 7.606], [3.856, -2.226, 7.606], [0.0, 4.453, 7.606]], "atoms_ang": ["Ga 0.000 0.000 -0.689", "Ga 0.000 1.909 3.813", "As 0.000 2.111 6.605", "Ga 1.653 -0.955 3.813", "As 1.828 -1.055 6.605", "Ga 1.969 1.137 7.711", "As 1.964 1.134 10.462", "Ga -1.653 -0.955 3.813", "As -1.828 -1.055 6.605", "Ga -1.969 1.137 7.711", "As -1.964 1.134 10.462", "Ga 0.000 -2.273 7.711", "As 0.000 -2.268 10.462", "Ga 0.000 0.000 11.253", "As 0.000 0.000 14.258", "N 0.000 0.000 3.492"]}}, "gaps_there_on_HSE06's_mesh_eV": {"HSE06": 0.0, "r2SCAN": 0.0}, "notes_on_the_results": {"doubts": ["HSE06's estimate is rough, since on its coarser k-mesh the same estimate of r²SCAN's own stress is 10% off.", "In r²SCAN the structure changes abruptly, or the stress dips, just past 6.2% strain and 7.51 GPa, so its highest stress may be another form's.", "In PBEsol the structure changes abruptly, or the stress dips, just past 7.8% strain and 8.42 GPa, so its highest stress may be another form's.", "In RPBE the structure changes abruptly, or the stress dips, just past 5.0% strain and 4.81 GPa, so its highest stress may be another form's."]}, "run_times": ["r²SCAN relaxation of the crystal, in VASP, 2 runs (2 atoms): 92 to 220 s each on 16 vCPUs (AMD EPYC).", "r²SCAN relaxations of the crystal with its guest, in VASP (16 atoms): 2,496 s on 32 vCPUs (AMD EPYC).", "r²SCAN relaxation of the crystal, in VASP, 4 runs (16 atoms): 3,853 to 5,999 s each on 32 vCPUs (AMD EPYC, Intel Xeon).", "r²SCAN relaxations along the path, in VASP, 14 runs (16 atoms): 1,220 to 5,378 s each on 32 vCPUs (AMD EPYC, Intel Xeon).", "r²SCAN relaxations along the path, in VASP, 3 runs (2 atoms): 482 to 1,261 s each on 16 vCPUs (AMD EPYC).", "r²SCAN phonons and stiffness of the unstrained crystal, in VASP (32 atoms): 3,883 s on 32 vCPUs (AMD EPYC).", "r²SCAN phonons and stiffness of the strained crystal, in VASP (32 atoms): 9,867 s on 32 vCPUs (AMD EPYC).", "r²SCAN single point at the peak, and a trial of moments, in VASP (16 atoms): 1,854 s on 32 vCPUs (AMD EPYC).", "HSE06 single point at the peak, in VASP (16 atoms): 2,248 s on 32 vCPUs (AMD EPYC).", "r²SCAN single point at the peak, in VASP (16 atoms): 216 s on 32 vCPUs (Intel Xeon).", "PBEsol relaxation of the crystal, in VASP, 2 runs (16 atoms): 139 to 1,765 s each on 32 vCPUs (AMD EPYC).", "PBEsol relaxations along the path, in VASP, 7 runs (16 atoms): 318 to 1,468 s each on 32 vCPUs (AMD EPYC, Intel Xeon).", "PBEsol relaxation of the crystal, in VASP (2 atoms): 13 s on 16 vCPUs (AMD EPYC).", "PBEsol relaxations along the path, in VASP (2 atoms): 256 s on 16 vCPUs (AMD EPYC).", "RPBE relaxation of the crystal, in VASP, 2 runs (16 atoms): 219 to 2,177 s each on 32 vCPUs (AMD EPYC).", "RPBE relaxations along the path, in VASP, 8 runs (16 atoms): 305 to 1,605 s each on 32 vCPUs (AMD EPYC).", "RPBE relaxation of the crystal, in VASP (2 atoms): 30 s on 16 vCPUs (AMD EPYC).", "RPBE relaxations along the path, in VASP (2 atoms): 300 s on 16 vCPUs (AMD EPYC)."]}